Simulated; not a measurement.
{"material": "Cmcm Gd₃NbO₇(111) on Ibam SiS₂(110)", "family": "junctions of semiconductors and insulators", "design": {"substrate": "SiS2", "film": "Gd3NbO7", "fit": 1}, "method": "One abrupt interface between two stoichiometric slabs in vacuum, at 0 K, with the film strained to the substrate. Indices are on the axes of each space group's standard setting. Each crystal was relaxed beforehand in r²SCAN+rVV10 in VASP. The learned potential PET-MAD ranked its faces and endings, and with D3 chose the arrangement, and but for magnetic metals and some other magnets set the film's thinning and inner displacements and each slab's far face, which DFT holds as they are. r²SCAN+rVV10 in our DFT code (PAW, 480 eV, dipole correction) relaxed up to 6 Å on each side of the interface, and the same atoms of each slab alone, for up to three pairs of endings. The values are those of the pair with the highest work of separation less the cost of its two cuts, which is the potential's less what the bare slabs gain in DFT. Band edges are those of the unstrained bulk crystals in HSE06, plus any spin–orbit shift from r²SCAN in VASP, lined up by the atoms' potentials in each slab's middle, and followed to the interface along any field there.", "check_against_measurements": {"summary": "The valence offsets were compared with published measurements on 103 pairs, whatever face was measured, and the conduction offsets on 40, many of them derived from measured gaps. They were 0.91 and 0.93 eV off (root mean square). Half of the valence offsets were within 0.38 eV, but 19 missed by over 1 eV, and the worst by 3.9 eV. Sorted afterwards, those with a face that is said to be made neutral by a partly filled plane, or with a warning of a field, did no better than predicting no change, and those with a gap of over 6 eV were about 1.2 eV off. The work and the dipole are unchecked. About a fifth of the library was added after this comparison: most of its magnets, ordered alloys and semimetals, every crystal of over 24 atoms, and those with Pr, Nd or a noble gas.", "properties": {"valence offset": {"bar": "missed, with a mean error in a change of 0.92 eV, against a bar of 0.35 and 1.76 for predicting no change", "least_change_taken_as_resolved": "0.95 eV"}, "conduction offset": {"bar": "missed, with a mean error in a change of 0.70 eV, against a bar of 0.35 and 1.42 for predicting no change", "least_change_taken_as_resolved": "0.95 eV"}}}, "known_limit": "Where our DFT code holds a lanthanide's 4f shell in the core, it uses pslibrary's PAW files with an added f projector. That projector was set by agreement with VASP, so a repeat in VASP isn't wholly independent. Our DFT code often warns that a k-mesh, which is shifted off Γ, lacks the crystal's symmetry. For 107 bulk crystals with that warning, the HSE06 gaps were within 0.1 eV of VASP's. Its effect on the slabs is untested.", "warnings": ["The 4f electrons of Gd are held in the core, as for a trivalent atom, by pslibrary's PAW files with an added f projector that was set by agreement with VASP.", "Nothing tests how far the two crystals would react in time, or whether this interface could be grown. Other faces, endings or oxygen contents can give very different values."], "caution": "Some of these results are doubtful; see the notes after them.", "substrate": {"formula": "SiS2", "space_group": "Ibam", "lattice_lengths_A": [5.58, 9.494, 5.525], "face": "(110)", "cells_in_the_ending": 1, "outer_planes_before_relaxing": "S, S at 1.1 Å, Si₂ at 1.6 Å, S at 2.0 Å", "on_the_relaxed_bare_face": "each element's outermost atom lies at a depth of 0.0 Å for S and 1.6 Å for Si", "hse06_gap_eV": 3.88, "r2scan_rvv10_gap_without_spin_orbit_coupling_eV": 3.13, "spin_orbit_coupling_included": false, "bare_ionisation_energy_eV": 6.87, "bare_electron_affinity_eV": 2.99}, "film": {"formula": "Gd3NbO7", "space_group": "Cmcm", "lattice_lengths_A": [7.429, 10.543, 7.512], "face": "(111)", "cells_in_the_ending": 1, "outer_planes_before_relaxing": "O, Gd₂O at 0.6 Å, O at 0.8 Å, O at 1.1 Å (the cut goes through a plane of O₃, and leaves it partly filled, with O)", "on_the_relaxed_bare_face": "each element's outermost atom lies at a depth of 0.0 Å for O, 0.5 Å for Gd and 1.4 Å for Nb", "note": "The lattice lengths are the unstrained crystal's, and the bare levels the strained film's.", "hse06_gap_eV": 4.26, "r2scan_rvv10_gap_without_spin_orbit_coupling_eV": 3.24, "spin_orbit_coupling_included": true, "bare_ionisation_energy_eV": 5.5, "bare_electron_affinity_eV": 1.25}, "fit": "2 cells of Gd₃NbO₇(111) on 4 of SiS₂(110), with [1-10] along [1-11], in 121.7 Å² and 272 atoms; the film is strained by +2.4% and −4.6% in the plane and +1.1% along its normal", "values": {"valence_offset_eV": 0.26, "conduction_offset_eV": 0.65, "work_of_separation_J_per_m2": 0.67, "shortest_distance_across_A": 1.63, "interface_dipole_eV": -1.1, "alignment": "staggered (type II), with the lower conduction edge in SiS₂ and the higher valence edge in Gd₃NbO₇"}, "standard_errors": {}, "definitions": {"valence_offset_eV": "The film's valence edge less the substrate's.", "conduction_offset_eV": "The film's conduction edge less the substrate's.", "work_of_separation_J_per_m2": "The energy to part the interface into two relaxed slabs, with the film still strained.", "shortest_distance_across_A": "The shortest distance between an atom of the substrate and one of the film.", "interface_dipole_eV": "How far joining raises the film's levels against the substrate's, from where a common vacuum level puts them."}, "search": ["the learned potential PET-MAD, with D3's dispersion, relaxed 32 placings of 2 pairs of endings, and has a work of separation of 0.47 J/m² for this one", "SiS₂ ends, before relaxing and in one cell of its face, in S, S at 1.1 Å, Si₂ at 1.6 Å, S at 2.0 Å", "Gd₃NbO₇ ends, before relaxing and in one cell of its face, in O, Gd₂O at 0.6 Å, O at 0.8 Å, O at 1.1 Å (the cut goes through a plane of O₃, and leaves it partly filled, with O)", "the potential has no spin, and was given Y in place of Gd"], "other_endings": ["in the same DFT with Gd₃NbO₇ ending in O₂, GdNb at 0.6 Å, O₃ at 1.2 Å, Gd₂O at 1.9 Å (the cut goes through a plane of O₃, and leaves it partly filled, with O₂), which ranks 0.40 J/m² behind: valence offset −0.15 eV, conduction offset +0.24 eV, dipole +0.97 eV and work of separation 0.31 J/m², with a bare ionisation energy of 7.98 eV for Gd₃NbO₇ and O–S nearest across (its joined cell's furthest atom, of O, moved 2.33 Å; less sure, for a rearranged joined cell and a rearranged bare slab)"], "bonding": "shortest distance across 1.63 Å (O–Si, the film's atom first); contacts within 1.17 times their covalent radii and 0.7 Å of both atoms' shortest: O–Si 0.8 per nm² at 1.63 Å, Gd–S 7.4 per nm² at 2.87–3.49 Å, Gd–Si 0.8 per nm² at 3.54 Å", "structure": {"cell_A": [[2.762, 5.506, 0.0], [-16.574, 11.012, 0.0], [0.0, 0.0, 51.2]], "symbols": "S S Si Si S S S S Si Si S S S S Si Si S S S S Si Si S S S S Si Si S S S S Si Si S S S S Si Si S S S S Si Si S S S S Si Si S S S S Si Si S S S S Si Si S S S S Si Si S S S S Si Si S S S S Si Si S S S S Si Si S S S S Si Si S S O O Gd Nb O O O Gd Gd O O O O Gd Nb O O O O Gd Gd O O O Gd Nb O O O Gd Gd O O O O Gd Nb O O O O Gd Gd O O O Gd Nb O O O Gd Gd O O O O Gd Nb O O O O Gd Gd O O O Gd Nb O O O Gd Gd O O O O Gd Nb O O O O Gd Gd O O O Gd Nb O O O Gd Gd O O O O Gd Nb O O O O Gd Gd O O O Gd Nb O O O Gd Gd O O O O Gd Nb O O O O Gd Gd O O O Gd Nb O O O Gd Gd O O O O Gd Nb O O O O Gd Gd O O O Gd Nb O O O Gd Gd O O O O Gd Nb O O O O Gd Gd O", "substrate_atoms": 96, "positions_from_the_learned_potential_A": [[-8.29, 8.14, 6.61], [-5.53, 10.03, 7.85], [-9.67, 8.45, 8.21], [-6.91, 8.45, 8.21], [-5.53, 6.86, 8.55], [-8.29, 8.77, 9.8], [-5.52, 10.78, 11.49], [-5.52, 7.22, 12.63], [-4.14, 5.65, 13.06], [-6.91, 5.65, 13.06], [-8.29, 9.6, 13.5], [-8.29, 6.04, 14.64], [-5.52, 7.95, 16.3], [-8.29, 9.9, 17.44], [-6.91, 8.33, 17.88], [-9.67, 8.33, 17.88], [-8.29, 6.77, 18.31], [-5.52, 8.71, 19.47], [-8.31, 10.63, 21.01], [-8.42, 7.21, 22.17], [-6.99, 5.73, 22.69], [-4.23, 5.42, 23.03], [-5.56, 9.67, 23.3], [-5.72, 6.32, 24.31], [-11.05, 13.64, 6.61], [-11.05, 10.03, 7.85], [-12.43, 13.95, 8.21], [-12.43, 8.45, 8.21], [-8.29, 12.36, 8.55], [-11.05, 14.27, 9.8], [-11.05, 10.78, 11.49], [-8.29, 12.72, 12.63], [-6.91, 11.16, 13.06], [-9.67, 11.16, 13.06], [-13.81, 9.6, 13.5], [-11.05, 11.54, 14.64], [-11.05, 7.95, 16.3], [-13.81, 9.9, 17.44], [-12.43, 8.33, 17.88], [-12.43, 13.84, 17.88], [-11.05, 12.27, 18.31], [-11.05, 8.73, 19.46], [-13.91, 10.61, 21.03], [-11.15, 12.6, 22.03], [-9.73, 11.09, 22.54], [-7.03, 11.11, 22.65], [-11.11, 9.5, 23.05], [-8.45, 11.48, 24.16], [-0.0, 2.63, 6.61], [-13.82, 15.54, 7.85], [-1.38, 2.94, 8.21], [1.38, 2.94, 8.21], [-13.81, 12.36, 8.55], [-0.0, 3.26, 9.8], [-13.81, 16.28, 11.49], [-13.81, 12.72, 12.63], [-12.43, 11.16, 13.06], [-15.19, 11.16, 13.06], [0.0, 4.09, 13.5], [0.0, 0.53, 14.64], [-13.81, 13.46, 16.3], [-0.0, 4.39, 17.44], [1.38, 2.83, 17.88], [-1.38, 2.83, 17.88], [0.0, 1.26, 18.31], [-13.81, 14.23, 19.46], [-0.17, 5.05, 21.19], [-0.13, 1.45, 22.32], [-15.25, 10.92, 22.64], [-12.5, 11.07, 22.57], [-13.82, 14.79, 23.07], [-13.86, 11.34, 24.19], [-2.76, 8.14, 6.61], [-2.77, 4.53, 7.85], [-4.14, 8.45, 8.21], [-4.15, 2.94, 8.21], [-0.0, 6.86, 8.55], [-2.77, 8.77, 9.8], [-2.76, 5.27, 11.49], [-0.0, 7.22, 12.63], [1.38, 5.65, 13.06], [-1.38, 5.65, 13.06], [-5.52, 4.09, 13.5], [-2.76, 6.04, 14.64], [-2.76, 2.45, 16.3], [-5.52, 4.39, 17.44], [-4.14, 2.83, 17.88], [-4.14, 8.33, 17.88], [-2.76, 6.77, 18.31], [-2.76, 3.2, 19.47], [-5.48, 5.17, 21.3], [-2.71, 6.93, 22.94], [-1.45, 5.2, 22.89], [1.32, 5.33, 22.68], [-2.93, 3.72, 23.19], [0.06, 5.35, 24.4], [-11.3, 7.77, 44.25], [-13.51, 10.26, 44.59], [-9.47, 7.85, 43.37], [-12.97, 11.68, 43.66], [-11.74, 12.84, 44.29], [2.46, 4.94, 43.06], [-9.09, 10.08, 43.05], [-10.15, 13.92, 43.16], [0.04, 1.36, 42.27], [-14.22, 12.48, 42.46], [-12.09, 10.63, 42.33], [-9.22, 6.18, 41.98], [-10.58, 8.55, 41.49], [-13.79, 14.6, 41.36], [-10.21, 10.44, 41.55], [-9.86, 12.32, 41.29], [-11.53, 14.52, 41.21], [-8.48, 10.05, 40.53], [-15.86, 11.34, 40.39], [-13.59, 10.93, 40.42], [-7.7, 12.26, 40.23], [-11.32, 10.73, 39.78], [-13.34, 13.05, 39.61], [-8.31, 7.23, 39.64], [-11.09, 12.97, 39.2], [-7.66, 8.99, 39.06], [-6.95, 10.72, 38.57], [-8.84, 13.11, 38.55], [-13.62, 10.1, 38.38], [-14.51, 13.95, 37.92], [-11.33, 9.66, 37.72], [-9.03, 9.36, 37.75], [-13.68, 16.17, 37.61], [-10.73, 11.66, 37.25], [-12.28, 13.94, 36.97], [-8.45, 11.71, 36.71], [-14.67, 10.33, 36.72], [-14.29, 12.23, 36.47], [-8.94, 6.25, 36.18], [-12.9, 10.01, 35.82], [-10.64, 8.54, 35.69], [-8.34, 8.25, 35.71], [-12.07, 12.22, 35.51], [-15.71, 10.57, 35.05], [-8.06, 10.3, 34.88], [-9.94, 12.69, 34.87], [-15.48, 13.07, 34.33], [-12.03, 8.94, 34.33], [-11.34, 10.68, 33.8], [-13.23, 13.08, 33.78], [1.33, 4.56, 33.61], [-9.22, 11.17, 33.15], [-12.95, 15.13, 32.95], [-13.41, 9.33, 32.98], [-11.15, 7.87, 32.84], [-15.11, 11.63, 32.48], [-6.99, 11.15, 32.19], [-12.84, 11.68, 31.94], [-9.38, 7.55, 31.94], [-9.01, 9.45, 31.7], [-10.56, 11.72, 31.41], [2.03, 4.42, 31.08], [-12.29, 13.89, 30.87], [-9.94, 13.72, 30.88], [0.07, 1.15, 30.83], [-10.42, 7.9, 30.24], [-12.62, 10.3, 30.25], [-14.54, 12.8, 29.98], [-10.21, 10.37, 29.64], [-13.55, 14.33, 29.45], [-15.77, 10.66, 29.18], [-7.98, 10.36, 29.17], [-9.86, 12.64, 28.87], [-13.7, 11.13, 28.41], [-7.64, 12.41, 28.09], [1.57, 3.97, 28.02], [-12.88, 13.34, 27.92], [-9.75, 8.98, 27.39], [-11.49, 11.02, 27.92], [-0.64, 0.74, 27.54], [-10.82, 12.86, 27.11], [-13.52, 9.3, 27.04], [-15.08, 11.71, 26.8], [-9.08, 12.97, 26.4], [-7.1, 10.91, 26.51], [-14.77, 13.64, 26.27], [-11.45, 9.7, 26.23], [-11.46, 11.95, 25.59], [-1.64, 5.02, 44.25], [-3.85, 7.5, 44.59], [0.2, 5.09, 43.37], [-3.3, 8.93, 43.66], [-4.83, 4.58, 44.29], [-7.21, 7.69, 43.06], [-2.18, 1.82, 43.05], [-3.24, 5.66, 43.16], [-6.87, 9.61, 42.27], [-4.55, 9.73, 42.46], [-2.42, 7.88, 42.33], [0.45, 3.43, 41.98], [-0.92, 5.8, 41.49], [-6.89, 6.35, 41.36], [-0.54, 7.68, 41.55], [-2.95, 4.06, 41.29], [-4.63, 6.26, 41.21], [-1.58, 1.8, 40.53], [-6.19, 8.59, 40.39], [-3.92, 8.18, 40.42], [-0.8, 4.0, 40.23], [-1.65, 7.98, 39.78], [-6.44, 4.79, 39.61], [1.35, 4.48, 39.64], [-4.18, 4.72, 39.2], [-0.76, 0.73, 39.06], [-0.05, 2.46, 38.57], [-1.94, 4.85, 38.55], [-3.95, 7.34, 38.38], [-7.6, 5.69, 37.92], [-1.66, 6.9, 37.72], [0.64, 6.61, 37.75], [-6.77, 7.91, 37.61], [-3.82, 3.4, 37.25], [-5.37, 5.68, 36.97], [-1.55, 3.45, 36.71], [-5.0, 7.58, 36.72], [-4.62, 9.48, 36.47], [0.73, 3.5, 36.18], [-3.23, 7.25, 35.82], [-0.97, 5.79, 35.69], [1.33, 5.5, 35.71], [-5.16, 3.96, 35.51], [-6.05, 7.81, 35.05], [-1.16, 2.05, 34.88], [-3.04, 4.43, 34.87], [-5.81, 10.31, 34.33], [-2.36, 6.19, 34.33], [-1.67, 7.93, 33.8], [-6.32, 4.82, 33.78], [-8.34, 7.31, 33.61], [-2.32, 2.91, 33.15], [-6.05, 6.87, 32.95], [-3.74, 6.58, 32.98], [-1.49, 5.12, 32.84], [-5.44, 8.87, 32.48], [-0.09, 2.89, 32.19], [-3.17, 8.92, 31.94], [0.29, 4.79, 31.94], [0.66, 6.69, 31.7], [-3.65, 3.46, 31.41], [-7.64, 7.17, 31.09], [-5.38, 5.64, 30.89], [-3.04, 5.45, 30.89], [-6.84, 9.41, 30.83], [-0.76, 5.13, 30.25], [-2.95, 7.53, 30.27], [-4.86, 10.05, 30.01], [-0.54, 7.58, 29.65], [-6.66, 6.08, 29.47], [-6.09, 7.92, 29.2], [-1.07, 2.1, 29.17], [-2.95, 4.39, 28.86], [-4.03, 8.37, 28.44], [-0.77, 4.14, 28.07], [-8.06, 6.72, 28.06], [-5.97, 5.08, 27.95], [-0.16, 6.24, 27.5], [-1.83, 8.29, 27.96], [-7.51, 8.99, 27.54], [-3.94, 4.6, 27.13], [-3.87, 6.55, 27.08], [-5.38, 8.9, 26.79], [-2.23, 4.71, 26.33], [-0.27, 2.64, 26.45], [-7.78, 5.32, 26.32], [-1.83, 6.98, 26.27], [-4.69, 3.7, 25.64]], "relaxed_positions_A": [[-8.29, 8.14, 6.61], [-5.53, 10.03, 7.85], [-9.67, 8.45, 8.21], [-6.91, 8.45, 8.21], [-5.53, 6.86, 8.55], [-8.29, 8.77, 9.8], [-5.52, 10.78, 11.49], [-5.52, 7.22, 12.63], [-4.14, 5.65, 13.06], [-6.91, 5.65, 13.06], [-8.29, 9.6, 13.5], [-8.29, 6.04, 14.64], [-5.52, 7.95, 16.3], [-8.29, 9.9, 17.44], [-6.91, 8.33, 17.88], [-9.67, 8.33, 17.88], [-8.29, 6.77, 18.31], [-5.52, 8.69, 19.47], [-8.32, 10.64, 20.94], [-8.26, 7.03, 21.87], [-6.98, 5.62, 22.87], [-4.36, 4.73, 23.9], [-5.75, 9.73, 23.46], [-5.93, 6.56, 24.4], [-11.05, 13.64, 6.61], [-11.05, 10.03, 7.85], [-12.43, 13.95, 8.21], [-12.43, 8.45, 8.21], [-8.29, 12.36, 8.55], [-11.05, 14.27, 9.8], [-11.05, 10.78, 11.49], [-8.29, 12.72, 12.63], [-6.91, 11.16, 13.06], [-9.67, 11.16, 13.06], [-13.81, 9.6, 13.5], [-11.05, 11.54, 14.64], [-11.05, 7.95, 16.3], [-13.81, 9.9, 17.44], [-12.43, 8.33, 17.88], [-12.43, 13.84, 17.88], [-11.05, 12.27, 18.31], [-11.05, 8.72, 19.45], [-13.89, 10.61, 20.95], [-11.2, 12.66, 21.93], [-9.72, 11.21, 22.45], [-7.01, 11.18, 22.55], [-11.05, 9.58, 22.99], [-8.44, 11.76, 24.01], [-0.0, 2.63, 6.61], [-13.82, 15.54, 7.85], [-1.38, 2.94, 8.21], [1.38, 2.94, 8.21], [-13.81, 12.36, 8.55], [-0.0, 3.26, 9.8], [-13.81, 16.28, 11.49], [-13.81, 12.72, 12.63], [-12.43, 11.16, 13.06], [-15.19, 11.16, 13.06], [0.0, 4.09, 13.5], [0.0, 0.53, 14.64], [-13.81, 13.46, 16.3], [0.0, 4.39, 17.44], [1.38, 2.83, 17.88], [-1.38, 2.83, 17.88], [0.0, 1.26, 18.31], [-13.81, 14.22, 19.45], [-0.29, 4.92, 21.39], [-0.16, 1.31, 22.3], [-15.24, 10.82, 22.58], [-12.5, 11.09, 22.51], [-13.77, 14.67, 23.01], [-13.86, 11.28, 24.14], [-2.76, 8.14, 6.61], [-2.77, 4.53, 7.85], [-4.14, 8.45, 8.21], [-4.15, 2.94, 8.21], [-0.0, 6.86, 8.55], [-2.77, 8.77, 9.8], [-2.76, 5.27, 11.49], [0.0, 7.22, 12.63], [1.38, 5.65, 13.06], [-1.38, 5.65, 13.06], [-5.52, 4.09, 13.5], [-2.76, 6.04, 14.64], [-2.76, 2.45, 16.3], [-5.52, 4.39, 17.44], [-4.14, 2.83, 17.88], [-4.14, 8.33, 17.88], [-2.76, 6.77, 18.31], [-2.76, 3.18, 19.46], [-5.43, 4.43, 22.02], [-2.87, 6.33, 23.48], [-1.48, 4.75, 23.2], [1.31, 5.19, 22.75], [-2.75, 3.12, 23.33], [0.22, 5.07, 24.57], [-11.3, 7.84, 44.3], [-13.51, 10.32, 44.64], [-9.47, 7.91, 43.42], [-12.97, 11.75, 43.71], [-11.73, 12.91, 44.34], [2.46, 5.0, 43.12], [-9.08, 10.14, 43.1], [-10.14, 13.98, 43.21], [0.04, 1.42, 42.33], [-14.22, 12.55, 42.52], [-12.09, 10.7, 42.38], [-9.21, 6.25, 42.03], [-10.58, 8.62, 41.55], [-13.79, 14.67, 41.41], [-10.2, 10.5, 41.6], [-9.86, 12.38, 41.34], [-11.53, 14.59, 41.26], [-8.48, 10.12, 40.58], [-15.86, 11.41, 40.44], [-13.59, 11.0, 40.47], [-7.7, 12.32, 40.28], [-11.32, 10.8, 39.84], [-13.34, 13.12, 39.66], [-8.31, 7.3, 39.69], [-11.08, 13.04, 39.25], [-7.66, 9.06, 39.11], [-6.95, 10.78, 38.62], [-8.84, 13.18, 38.6], [-13.62, 10.16, 38.43], [-14.5, 14.02, 37.98], [-11.33, 9.73, 37.77], [-9.03, 9.43, 37.81], [-13.67, 16.23, 37.67], [-10.73, 11.73, 37.3], [-12.27, 14.0, 37.02], [-8.45, 11.78, 36.77], [-14.66, 10.4, 36.77], [-14.29, 12.3, 36.53], [-8.93, 6.32, 36.23], [-12.89, 10.07, 35.87], [-10.64, 8.61, 35.74], [-8.33, 8.32, 35.76], [-12.06, 12.28, 35.56], [-15.71, 10.63, 35.11], [-8.06, 10.37, 34.94], [-9.94, 12.76, 34.92], [-15.47, 13.13, 34.38], [-12.02, 9.01, 34.38], [-11.33, 10.75, 33.85], [-13.22, 13.15, 33.83], [1.34, 4.63, 33.66], [-9.22, 11.23, 33.21], [-12.95, 15.2, 33.0], [-13.41, 9.4, 33.03], [-11.15, 7.94, 32.89], [-15.11, 11.69, 32.53], [-6.99, 11.22, 32.25], [-12.83, 11.75, 31.99], [-9.38, 7.61, 32.0], [-9.0, 9.51, 31.75], [-10.56, 11.79, 31.46], [2.03, 4.48, 31.09], [-12.27, 13.99, 30.88], [-9.91, 13.79, 30.93], [0.08, 1.2, 30.85], [-10.4, 7.94, 30.29], [-12.58, 10.38, 30.24], [-14.48, 12.83, 30.03], [-10.22, 10.46, 29.67], [-13.56, 14.4, 29.49], [-15.78, 10.73, 29.15], [-7.98, 10.39, 29.14], [-9.9, 12.73, 28.89], [-13.66, 11.2, 28.4], [-7.68, 12.48, 28.09], [1.56, 3.98, 28.05], [-12.87, 13.42, 27.95], [-9.74, 8.99, 27.26], [-11.44, 11.06, 27.86], [-0.63, 0.76, 27.52], [-10.87, 12.94, 27.1], [-13.53, 9.38, 27.01], [-15.07, 11.76, 26.75], [-9.14, 13.01, 26.38], [-7.13, 11.0, 26.49], [-14.75, 13.72, 26.21], [-11.46, 9.75, 26.13], [-11.59, 12.11, 25.58], [-1.63, 5.09, 44.3], [-3.84, 7.57, 44.64], [0.2, 5.16, 43.42], [-3.3, 9.0, 43.71], [-4.83, 4.65, 44.34], [-7.21, 7.76, 43.12], [-2.18, 1.89, 43.1], [-3.24, 5.72, 43.21], [-6.86, 9.68, 42.33], [-4.55, 9.79, 42.52], [-2.42, 7.95, 42.38], [0.45, 3.49, 42.03], [-0.91, 5.86, 41.55], [-6.89, 6.41, 41.41], [-0.53, 7.75, 41.6], [-2.95, 4.12, 41.34], [-4.62, 6.33, 41.26], [-1.57, 1.86, 40.58], [-6.19, 8.65, 40.44], [-3.92, 8.25, 40.47], [-0.79, 4.06, 40.28], [-1.65, 8.04, 39.84], [-6.43, 4.86, 39.66], [1.36, 4.54, 39.69], [-4.18, 4.78, 39.25], [-0.75, 0.8, 39.11], [-0.04, 2.52, 38.62], [-1.93, 4.92, 38.6], [-3.95, 7.41, 38.43], [-7.6, 5.76, 37.98], [-1.66, 6.97, 37.77], [0.64, 6.68, 37.81], [-6.77, 7.97, 37.67], [-3.82, 3.47, 37.3], [-5.37, 5.74, 37.02], [-1.54, 3.52, 36.77], [-5.0, 7.64, 36.77], [-4.62, 9.54, 36.53], [0.73, 3.56, 36.23], [-3.22, 7.32, 35.87], [-0.97, 5.86, 35.74], [1.33, 5.57, 35.76], [-5.16, 4.03, 35.56], [-6.04, 7.88, 35.11], [-1.16, 2.11, 34.94], [-3.03, 4.5, 34.92], [-5.81, 10.38, 34.38], [-2.35, 6.25, 34.38], [-1.67, 8.0, 33.85], [-6.32, 4.89, 33.83], [-8.33, 7.38, 33.66], [-2.31, 2.98, 33.21], [-6.04, 6.94, 33.0], [-3.74, 6.64, 33.03], [-1.48, 5.19, 32.89], [-5.44, 8.94, 32.53], [-0.08, 2.96, 32.25], [-3.17, 8.99, 31.99], [0.29, 4.86, 32.0], [0.66, 6.76, 31.75], [-3.65, 3.53, 31.46], [-7.62, 7.24, 31.1], [-5.35, 5.76, 30.92], [-3.03, 5.56, 31.02], [-6.81, 9.48, 30.84], [-0.76, 5.2, 30.3], [-2.85, 7.61, 30.21], [-4.73, 10.06, 30.09], [-0.56, 7.61, 29.67], [-6.68, 6.2, 29.54], [-6.05, 8.0, 29.17], [-1.08, 2.15, 29.17], [-2.99, 4.55, 28.9], [-3.97, 8.52, 28.44], [-0.74, 4.17, 28.11], [-8.1, 6.73, 28.2], [-5.89, 5.22, 27.97], [-0.19, 6.3, 27.54], [-1.77, 8.45, 27.74], [-7.49, 9.05, 27.48], [-3.88, 4.79, 27.25], [-3.75, 6.68, 27.07], [-5.31, 9.01, 26.76], [-2.23, 4.72, 26.36], [-0.29, 2.69, 26.47], [-7.78, 5.48, 26.31], [-1.7, 6.99, 26.13], [-4.69, 4.04, 25.34]], "largest_force_eV_per_A": 0.054}, "notes_on_the_results": {"warnings": ["Gd₃NbO₇'s bare levels, and so the dipole, are those of its partly filled plane, and may be far from a real surface's. So may the line-up, where the crystals hardly bond.", "The joined cell has rearranged, moving an atom of Si in SiS₂ by 1.5 Å and an atom of O in Gd₃NbO₇ by 1.3 Å, and another search could end elsewhere.", "Alone, the slab of Gd₃NbO₇ has rearranged, moving an atom of O by 1.2 Å, much as in the joined cell. Its bare levels are that slab's, and the work is measured against it."]}, "run_times": ["structure search with the learned potential PET-MAD and D3 (272 atoms): 1,229 s on 16 vCPUs (AMD EPYC).", "r²SCAN+rVV10 potentials and edges of a bulk crystal in our DFT code (6 atoms): 4 s on 16 vCPUs (AMD EPYC).", "HSE06 band edges of a bulk crystal in our DFT code (6 atoms): 7 s on 16 vCPUs (AMD EPYC).", "r²SCAN+rVV10 potentials and edges of a bulk crystal in our DFT code (22 atoms): 8 s on 16 vCPUs (AMD EPYC).", "HSE06 band edges of a bulk crystal in our DFT code (22 atoms): 48 s on 60 vCPUs (AMD EPYC).", "r²SCAN+rVV10 relaxation of a slab in our DFT code, 4 runs (272 atoms): 2,002 to 4,170 s each on 60 vCPUs (Intel Xeon).", "r²SCAN+rVV10 single point of a slab in our DFT code, 2 runs (272 atoms): 799 to 842 s each on 60 vCPUs (Intel Xeon).", "r²SCAN+rVV10 relaxation of a slab in our DFT code (96 atoms): 142 s on 16 vCPUs (Intel Xeon).", "r²SCAN+rVV10 single point of a slab in our DFT code (96 atoms): 58 s on 16 vCPUs (Intel Xeon).", "r²SCAN+rVV10 relaxation of a slab in our DFT code, 2 runs (176 atoms): 3,288 to 4,192 s each on 16 vCPUs (Intel Xeon).", "r²SCAN+rVV10 single point of a slab in our DFT code, 2 runs (176 atoms): 486 to 1,015 s each on 16 vCPUs (AMD EPYC, Intel Xeon)."]}